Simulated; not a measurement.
{"material": "Pnma SrZrO₃(010) on P4/nmm BaZrN₂(001)", "family": "junctions of semiconductors and insulators", "design": {"substrate": "BaZrN2", "film": "SrZrO3", "fit": 1}, "method": "One abrupt interface between two stoichiometric slabs in vacuum, at 0 K, with the film strained to the substrate. Indices are on the axes of each space group's standard setting. Each crystal was relaxed beforehand in r²SCAN+rVV10 in VASP. The learned potential PET-MAD ranked its faces and endings, and with D3 chose the arrangement, and but for magnetic metals and some other magnets set the film's thinning and inner displacements and each slab's far face, which DFT holds as they are. r²SCAN+rVV10 in our DFT code (PAW, 480 eV, dipole correction) relaxed up to 6 Å on each side of the interface, and the same atoms of each slab alone, for up to three pairs of endings. The values are those of the pair with the highest work of separation less the cost of its two cuts, which is the potential's less what the bare slabs gain in DFT. Band edges are those of the unstrained bulk crystals in HSE06, plus any spin–orbit shift from r²SCAN in VASP, lined up by the atoms' potentials in each slab's middle, and followed to the interface along any field there.", "check_against_measurements": {"summary": "The valence offsets were compared with published measurements on 103 pairs, whatever face was measured, and the conduction offsets on 40, many of them derived from measured gaps. They were 0.91 and 0.93 eV off (root mean square). Half of the valence offsets were within 0.38 eV, but 19 missed by over 1 eV, and the worst by 3.9 eV. Sorted afterwards, those with a face that is said to be made neutral by a partly filled plane, or with a warning of a field, did no better than predicting no change, and those with a gap of over 6 eV were about 1.2 eV off. The work and the dipole are unchecked. About a fifth of the library was added after this comparison: most of its magnets, ordered alloys and semimetals, every crystal of over 24 atoms, and those with Pr, Nd or a noble gas.", "properties": {"valence offset": {"bar": "missed, with a mean error in a change of 0.92 eV, against a bar of 0.35 and 1.76 for predicting no change", "least_change_taken_as_resolved": "0.95 eV"}, "conduction offset": {"bar": "missed, with a mean error in a change of 0.70 eV, against a bar of 0.35 and 1.42 for predicting no change", "least_change_taken_as_resolved": "0.95 eV"}}}, "warnings": ["Nothing tests how far the two crystals would react in time, or whether this interface could be grown. Other faces, endings or oxygen contents can give very different values."], "substrate": {"formula": "BaZrN2", "space_group": "P4/nmm", "lattice_lengths_A": [4.163, 4.163, 8.362], "face": "(001)", "cells_in_the_ending": 1, "outer_planes_before_relaxing": "BaN, Zr at 2.2 Å, N₂ at 2.9 Å", "on_the_relaxed_bare_face": "each element's outermost atom lies at a depth of 0.0 Å for Ba, 0.3 Å for N and 2.2 Å for Zr", "hse06_gap_eV": 1.98, "r2scan_rvv10_gap_without_spin_orbit_coupling_eV": 1.43, "spin_orbit_coupling_included": true, "bare_ionisation_energy_eV": 2.72, "bare_electron_affinity_eV": 0.74}, "film": {"formula": "SrZrO3", "space_group": "Pnma", "lattice_lengths_A": [5.826, 8.203, 5.782], "face": "(010)", "cells_in_the_ending": 1, "outer_planes_before_relaxing": "O₂, Zr₂ at 0.3 Å, O₂ at 0.6 Å, Sr₂O₂ at 2.4 Å", "on_the_relaxed_bare_face": "each element's outermost atom lies at a depth of 0.0 Å for O, 0.3 Å for Zr and 2.1 Å for Sr", "note": "The lattice lengths are the unstrained crystal's, and the bare levels the strained film's.", "hse06_gap_eV": 5.3, "r2scan_rvv10_gap_without_spin_orbit_coupling_eV": 4.28, "spin_orbit_coupling_included": true, "bare_ionisation_energy_eV": 6.71, "bare_electron_affinity_eV": 1.41}, "fit": "1 cell of SrZrO₃(010) on 2 of BaZrN₂(001), with [100] along [110], in 34.7 Å² and 98 atoms; the film is strained by +1.8% and +1.1% in the plane and −0.7% along its normal", "values": {"valence_offset_eV": -1.9, "conduction_offset_eV": 1.42, "work_of_separation_J_per_m2": 2.83, "shortest_distance_across_A": 2.21, "interface_dipole_eV": 2.09, "alignment": "straddling (type I), with the lower conduction edge in BaZrN₂ and the higher valence edge in BaZrN₂"}, "standard_errors": {}, "definitions": {"valence_offset_eV": "The film's valence edge less the substrate's.", "conduction_offset_eV": "The film's conduction edge less the substrate's.", "work_of_separation_J_per_m2": "The energy to part the interface into two relaxed slabs, with the film still strained.", "shortest_distance_across_A": "The shortest distance between an atom of the substrate and one of the film.", "interface_dipole_eV": "How far joining raises the film's levels against the substrate's, from where a common vacuum level puts them."}, "search": ["the learned potential PET-MAD, with D3's dispersion, relaxed 32 placings of 2 pairs of endings, and has a work of separation of 2.78 J/m² for this one", "BaZrN₂ ends, before relaxing and in one cell of its face, in BaN, Zr at 2.2 Å, N₂ at 2.9 Å", "SrZrO₃ ends, before relaxing and in one cell of its face, in O₂, Zr₂ at 0.3 Å, O₂ at 0.6 Å, Sr₂O₂ at 2.4 Å"], "other_endings": ["in the same DFT with SrZrO₃ ending in Sr₂O₂, O₂ at 1.7 Å, Zr₂ at 2.1 Å, O₂ at 2.4 Å, which ranks 1.23 J/m² behind: valence offset −2.34 eV, conduction offset +0.98 eV, dipole +0.38 eV and work of separation 1.60 J/m², with a bare ionisation energy of 5.44 eV for SrZrO₃ and O–Ba nearest across (its joined cell's furthest atom, of Sr, moved 0.19 Å)"], "bonding": "shortest distance across 2.21 Å (Zr–N, the film's atom first); contacts within 1.17 times their covalent radii and 0.7 Å of both atoms' shortest: Zr–N 5.8 per nm² at 2.21 Å, O–Ba 23.1 per nm² at 2.62–3.18 Å", "structure": {"cell_A": [[4.163, 4.163, 0.0], [-4.163, 4.163, 0.0], [0.0, 0.0, 56.0]], "symbols": "Ba N Zr N N Zr N Ba Ba N Zr N N Zr N Ba Ba N Zr N N Zr N Ba Ba N Zr N N Zr N Ba Ba N Zr N N Zr N Ba Ba N Zr N N Zr N Ba Sr Sr O O O O Zr Zr O O Sr Sr O O O O Zr Zr O O Sr Sr O O O O Zr Zr O O Sr Sr O O O O Zr Zr O O Sr Sr O O O O Zr Zr O O", "substrate_atoms": 48, "positions_from_the_learned_potential_A": [[0.01, 2.08, 6.51], [-2.09, 4.16, 6.86], [-2.08, 4.16, 8.84], [0.0, 8.32, 9.57], [-2.08, 6.24, 9.57], [-0.0, 2.08, 10.29], [0.0, 2.08, 12.28], [-2.08, 4.16, 12.47], [0.0, 2.08, 15.01], [-2.08, 4.16, 15.19], [-2.08, 4.16, 17.18], [0.0, 0.0, 17.92], [2.08, 2.08, 17.92], [0.0, 2.08, 18.65], [0.0, 2.08, 20.64], [-2.08, 4.16, 20.83], [0.0, 2.08, 23.37], [-2.08, 4.16, 23.55], [-2.08, 4.17, 25.54], [-4.16, 4.16, 26.3], [-2.08, 6.24, 26.3], [-0.01, 2.1, 27.0], [-0.06, 2.15, 28.97], [-2.09, 4.17, 29.23], [0.01, 6.24, 6.51], [2.08, 4.16, 6.86], [2.08, 4.16, 8.84], [0.0, 4.16, 9.57], [2.08, 6.24, 9.57], [-0.0, 6.24, 10.29], [0.0, 6.24, 12.28], [2.08, 4.16, 12.47], [0.0, 6.24, 15.01], [2.08, 4.16, 15.19], [2.08, 4.16, 17.18], [0.0, 4.16, 17.92], [2.08, 6.24, 17.92], [0.0, 6.24, 18.65], [0.0, 6.24, 20.64], [2.08, 4.16, 20.83], [0.0, 6.24, 23.37], [2.08, 4.16, 23.55], [2.09, 4.16, 25.54], [0.0, 4.16, 26.25], [-2.08, 2.08, 26.25], [0.01, 6.23, 27.0], [0.07, 6.19, 28.97], [2.09, 4.15, 29.23], [2.37, 4.26, 49.32], [-1.98, 4.46, 49.32], [0.18, 1.66, 49.49], [-0.42, 6.42, 49.49], [-2.06, 2.46, 47.78], [0.38, 4.18, 47.78], [0.05, 6.27, 47.51], [0.03, 2.13, 47.51], [-2.07, 5.9, 47.2], [3.82, 4.17, 47.2], [1.98, 4.04, 45.41], [-2.2, 4.07, 45.41], [-0.21, 2.5, 45.43], [0.41, 6.03, 45.43], [3.9, 4.18, 43.73], [-2.06, 5.98, 43.72], [0.02, 2.1, 43.41], [0.02, 6.26, 43.41], [0.3, 4.18, 43.1], [-2.06, 2.38, 43.11], [2.2, 4.32, 41.38], [-1.92, 4.29, 41.38], [0.24, 1.71, 41.38], [-0.37, 6.5, 41.38], [-2.06, 2.38, 39.65], [0.3, 4.18, 39.65], [0.02, 6.26, 39.34], [0.02, 2.1, 39.34], [-2.07, 5.98, 39.03], [3.9, 4.18, 39.02], [1.99, 4.04, 37.3], [-2.21, 4.08, 37.31], [-0.21, 2.49, 37.3], [0.4, 6.02, 37.3], [3.89, 4.18, 35.57], [-2.07, 5.97, 35.56], [0.01, 2.11, 35.27], [0.02, 6.25, 35.27], [0.31, 4.18, 34.97], [-2.07, 2.39, 34.97], [2.22, 4.29, 33.25], [-1.96, 4.3, 33.25], [0.21, 1.74, 33.24], [-0.34, 6.45, 33.25], [-2.07, 2.33, 31.41], [0.25, 4.18, 31.41], [0.02, 6.28, 31.19], [0.03, 2.1, 31.19], [-2.07, 6.01, 31.08], [3.93, 4.18, 31.08]], "relaxed_positions_A": [[0.01, 2.08, 6.51], [-2.09, 4.16, 6.86], [-2.08, 4.16, 8.84], [0.0, 8.32, 9.57], [-2.08, 6.24, 9.57], [0.0, 2.08, 10.29], [0.0, 2.08, 12.28], [-2.08, 4.16, 12.47], [0.0, 2.08, 15.01], [-2.08, 4.16, 15.19], [-2.08, 4.16, 17.18], [0.0, 0.0, 17.92], [2.08, 2.08, 17.92], [0.0, 2.08, 18.65], [0.0, 2.08, 20.64], [-2.08, 4.16, 20.83], [0.0, 2.08, 23.37], [-2.08, 4.16, 23.55], [-2.08, 4.17, 25.54], [-4.16, 4.16, 26.28], [-2.08, 6.25, 26.28], [-0.01, 2.09, 27.0], [-0.05, 2.15, 28.99], [-2.09, 4.17, 29.26], [0.01, 6.24, 6.51], [2.08, 4.16, 6.86], [2.08, 4.16, 8.84], [0.0, 4.16, 9.57], [2.08, 6.24, 9.57], [0.0, 6.24, 10.29], [0.0, 6.24, 12.28], [2.08, 4.16, 12.47], [0.0, 6.24, 15.01], [2.08, 4.16, 15.19], [2.08, 4.16, 17.18], [0.0, 4.16, 17.92], [2.08, 6.24, 17.92], [0.0, 6.24, 18.65], [0.0, 6.24, 20.64], [2.08, 4.16, 20.83], [0.0, 6.24, 23.37], [2.08, 4.16, 23.55], [2.09, 4.16, 25.54], [0.0, 4.16, 26.24], [-2.08, 2.08, 26.24], [0.01, 6.24, 27.0], [0.06, 6.2, 28.99], [2.09, 4.15, 29.26], [2.37, 4.26, 49.33], [-1.98, 4.45, 49.33], [0.17, 1.66, 49.51], [-0.43, 6.42, 49.5], [-2.07, 2.46, 47.8], [0.37, 4.18, 47.8], [0.05, 6.27, 47.53], [0.02, 2.13, 47.53], [-2.08, 5.9, 47.21], [3.82, 4.17, 47.21], [1.98, 4.04, 45.43], [-2.21, 4.07, 45.43], [-0.21, 2.5, 45.45], [0.41, 6.03, 45.45], [3.9, 4.18, 43.75], [-2.07, 5.98, 43.74], [0.01, 2.1, 43.43], [0.02, 6.26, 43.43], [0.3, 4.18, 43.12], [-2.06, 2.38, 43.12], [2.2, 4.32, 41.39], [-1.92, 4.28, 41.39], [0.24, 1.7, 41.39], [-0.37, 6.5, 41.39], [-2.07, 2.38, 39.66], [0.29, 4.18, 39.67], [0.02, 6.26, 39.36], [0.01, 2.1, 39.36], [-2.07, 5.98, 39.05], [3.9, 4.18, 39.04], [1.99, 4.04, 37.32], [-2.21, 4.08, 37.32], [-0.21, 2.49, 37.32], [0.4, 6.02, 37.32], [3.89, 4.17, 35.58], [-2.07, 5.97, 35.58], [0.01, 2.1, 35.29], [0.02, 6.25, 35.29], [0.31, 4.18, 34.98], [-2.07, 2.39, 34.99], [2.22, 4.28, 33.26], [-1.96, 4.3, 33.26], [0.21, 1.75, 33.26], [-0.33, 6.45, 33.26], [-2.06, 2.33, 31.41], [0.24, 4.18, 31.41], [0.02, 6.28, 31.2], [0.04, 2.1, 31.2], [-2.07, 6.02, 31.1], [3.94, 4.18, 31.1]], "largest_force_eV_per_A": 0.039}, "run_times": ["structure search with the learned potential PET-MAD and D3 (98 atoms): 186 s on 16 vCPUs (AMD EPYC).", "r²SCAN+rVV10 potentials and edges of a bulk crystal in our DFT code, 2 runs (8 to 20 atoms): 4 to 7 s each on 16 vCPUs (AMD EPYC).", "HSE06 band edges of a bulk crystal in our DFT code (8 atoms): 23 s on 16 vCPUs (AMD EPYC).", "HSE06 band edges of a bulk crystal in our DFT code (20 atoms): 8 s on 60 vCPUs (AMD EPYC).", "r²SCAN+rVV10 relaxation of a slab in our DFT code, 5 runs (48 to 98 atoms): 68 to 1,431 s each on 16 vCPUs (AMD EPYC, Intel Xeon).", "r²SCAN+rVV10 single point of a slab in our DFT code, 5 runs (48 to 98 atoms): 43 to 179 s each on 16 vCPUs (Intel Xeon)."]}